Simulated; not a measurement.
{"series": "Zn in place of W at the dislocations of W", "what_changes": "the dislocation", "about": "These values are gathered from the members' own records, and the series may have further members that aren't given here. A pair of members is compared in the methods that have both. The methods disagree on it if two put it in opposite orders, each by more than any stated margin, and it's otherwise too close to tell if one is within that margin. Signs are counted likewise. A percentage is null where the mean size is within the margin. Agreement between methods doesn't show that they're right.", "quantities": [{"quantity": "the binding energy at the best place found, in eV (positive for attraction)", "methods_and_checks": ["Plane-wave PAW DFT, on periodic arrays of dislocations 1 to 4 nm apart. PBEsol relaxed the structures, or RPBE those of Fe, Co and Ni, and the other methods are single points. This kind of calculation narrowly missed its check against measurements. r²SCAN gave 9 of 13 bindings within a factor of 1.5 (median error 18%), while H in Al, N in Fe, O in Ta and Ag in Al were 36 to 70% too weak. Differences between like cases had 13 of 16 signs right, but a median error of 53%, where 50% was allowed. That covers only the hosts Al, Fe, Ni, Cu, Ag, Ta and W."], "members": [{"member": "1/2⟨111⟩ 71° mixed dislocation", "PBEsol": 0.94, "r²SCAN": 0.98, "RPBE": 0.82}, {"member": "1/2⟨111⟩ edge dislocation", "PBEsol": 1.08, "r²SCAN": 1.22, "RPBE": 0.99}, {"member": "1/2⟨111⟩ screw dislocation", "PBEsol": 0.73, "r²SCAN": 0.77, "RPBE": 0.69}, {"member": "⟨100⟩ edge dislocation", "PBEsol": 1.7, "r²SCAN": 1.78, "RPBE": 1.54}], "agreement": {"margin": 0.03, "all methods": {"on_each_member's_sign": {"agree": 4, "disagree": 0}, "on_each_pair's_order": {"agree": 6, "disagree": 0}}, "r²SCAN against PBEsol": {"on_each_member's_sign": {"agree": 4, "disagree": 0}, "on_each_pair's_order": {"agree": 6, "disagree": 0}, "mean_difference": 0.075, "mean_absolute_difference_as_percent_of_the_mean_size": 6.7, "mean_absolute_difference_in_changes_between_members_as_percent_of_their_mean_size": 11.1}, "RPBE against PBEsol": {"on_each_member's_sign": {"agree": 4, "disagree": 0}, "on_each_pair's_order": {"agree": 6, "disagree": 0}, "mean_difference": -0.103, "mean_absolute_difference_as_percent_of_the_mean_size": 9.2, "mean_absolute_difference_in_changes_between_members_as_percent_of_their_mean_size": 12.8}}}]}